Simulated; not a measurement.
{"material": "Pna2₁ CdP₂(100) on C2/c Ta₂O₅(110)", "family": "junctions of semiconductors and insulators", "design": {"substrate": "Ta2O5", "film": "CdP2", "fit": 1}, "method": "One abrupt interface between two stoichiometric slabs in vacuum, at 0 K, with the film strained to the substrate. Indices are on the axes of each space group's standard setting. Each crystal was relaxed beforehand in r²SCAN+rVV10 in VASP. The learned potential PET-MAD ranked its faces and endings, and with D3 chose the arrangement, and but for magnetic metals and some other magnets set the film's thinning and inner displacements and each slab's far face, which DFT holds as they are. r²SCAN+rVV10 in our DFT code (PAW, 480 eV, dipole correction) relaxed up to 6 Å on each side of the interface, and the same atoms of each slab alone, for up to three pairs of endings. The values are those of the pair with the highest work of separation less the cost of its two cuts, which is the potential's less what the bare slabs gain in DFT. Band edges are those of the unstrained bulk crystals in HSE06, plus any spin–orbit shift from r²SCAN in VASP, lined up by the atoms' potentials in each slab's middle, and followed to the interface along any field there.", "check_against_measurements": {"summary": "The valence offsets were compared with published measurements on 103 pairs, whatever face was measured, and the conduction offsets on 40, many of them derived from measured gaps. They were 0.91 and 0.93 eV off (root mean square). Half of the valence offsets were within 0.38 eV, but 19 missed by over 1 eV, and the worst by 3.9 eV. Sorted afterwards, those with a face that is said to be made neutral by a partly filled plane, or with a warning of a field, did no better than predicting no change, and those with a gap of over 6 eV were about 1.2 eV off. The work and the dipole are unchecked. About a fifth of the library was added after this comparison: most of its magnets, ordered alloys and semimetals, every crystal of over 24 atoms, and those with Pr, Nd or a noble gas.", "properties": {"valence offset": {"bar": "missed, with a mean error in a change of 0.92 eV, against a bar of 0.35 and 1.76 for predicting no change", "least_change_taken_as_resolved": "0.95 eV"}, "conduction offset": {"bar": "missed, with a mean error in a change of 0.70 eV, against a bar of 0.35 and 1.42 for predicting no change", "least_change_taken_as_resolved": "0.95 eV"}}}, "known_limit": "Our DFT code often warns that a k-mesh, which is shifted off Γ, lacks the crystal's symmetry. For 107 bulk crystals with that warning, the HSE06 gaps were within 0.1 eV of VASP's. Its effect on the slabs is untested.", "warnings": ["This is the B form of Ta₂O₅, which is made under pressure, and not the form of usual films.", "Nothing tests how far the two crystals would react in time, or whether this interface could be grown. Other faces, endings or oxygen contents can give very different values."], "caution": "Some of these results are doubtful; see the notes after them.", "substrate": {"formula": "Ta2O5", "space_group": "C2/c", "lattice_lengths_A": [12.798, 4.838, 5.511], "face": "(110)", "cells_in_the_ending": 1, "outer_planes_before_relaxing": "TaO₂, O₂ at 1.0 Å, TaO at 1.4 Å, TaO at 2.2 Å", "on_the_relaxed_bare_face": "each element's outermost atom lies at a depth of 0.0 Å for O and 0.6 Å for Ta", "hse06_gap_eV": 4.69, "r2scan_rvv10_gap_without_spin_orbit_coupling_eV": 3.68, "spin_orbit_coupling_included": true, "bare_ionisation_energy_eV": 7.62, "bare_electron_affinity_eV": 2.94}, "film": {"formula": "CdP2", "space_group": "Pna2_1", "lattice_lengths_A": [9.919, 5.402, 5.17], "face": "(100)", "cells_in_the_ending": 1, "outer_planes_before_relaxing": "Cd, P at 0.3 Å, P₂ at 1.5 Å, P at 2.7 Å", "on_the_relaxed_bare_face": "each element's outermost atom lies at a depth of 0.0 Å for P and 0.3 Å for Cd", "note": "The lattice lengths are the unstrained crystal's, and the bare levels the strained film's.", "hse06_gap_eV": 2.12, "r2scan_rvv10_gap_without_spin_orbit_coupling_eV": 1.6, "spin_orbit_coupling_included": true, "bare_ionisation_energy_eV": 5.07, "bare_electron_affinity_eV": 2.95}, "fit": "4 cells of CdP₂(100) on 3 of Ta₂O₅(110), with [010] along [001], in 110.0 Å² and 264 atoms; the film is strained by +2.6% and −4.0% in the plane and +0.7% along its normal", "values": {"valence_offset_eV": 2.74, "conduction_offset_eV": 0.17, "work_of_separation_J_per_m2": 0.56, "shortest_distance_across_A": 2.2, "interface_dipole_eV": 0.18, "alignment": "staggered (type II), with the lower conduction edge in Ta₂O₅ and the higher valence edge in CdP₂"}, "standard_errors": {}, "definitions": {"valence_offset_eV": "The film's valence edge less the substrate's.", "conduction_offset_eV": "The film's conduction edge less the substrate's.", "work_of_separation_J_per_m2": "The energy to part the interface into two relaxed slabs, with the film still strained.", "shortest_distance_across_A": "The shortest distance between an atom of the substrate and one of the film.", "interface_dipole_eV": "How far joining raises the film's levels against the substrate's, from where a common vacuum level puts them."}, "search": ["the learned potential PET-MAD, with D3's dispersion, relaxed 32 placings, and has a work of separation of 0.62 J/m² for this one", "Ta₂O₅ ends, before relaxing and in one cell of its face, in TaO₂, O₂ at 1.0 Å, TaO at 1.4 Å, TaO at 2.2 Å", "CdP₂ ends, before relaxing and in one cell of its face, in Cd, P at 0.3 Å, P₂ at 1.5 Å, P at 2.7 Å"], "other_endings": [], "bonding": "shortest distance across 2.20 Å (Cd–O, the film's atom first); contacts within 1.17 times their covalent radii and 0.7 Å of both atoms' shortest: Cd–O 2.7 per nm² at 2.20–2.40 Å, P–Ta 1.8 per nm² at 2.65–2.80 Å", "structure": {"cell_A": [[5.511, 0.0, 0.0], [0.756, 19.964, 0.0], [0.0, 0.0, 50.4]], "symbols": "O Ta O O O Ta O O Ta O O O Ta O O Ta O O O Ta O O Ta O O O Ta O O Ta O O O Ta O O Ta O O O Ta O O Ta O O O Ta O O Ta O O O Ta O O Ta O O O Ta O O Ta O O O Ta O O Ta O O O Ta O O Ta O O O Ta O O Ta O O O Ta O O Ta O O O Ta O O Ta O O O Ta O O Ta O O O Ta O O Ta O O O Ta O O Ta O O O Ta O O Ta O O O Ta O O Ta O O O Ta O O Ta O O O Ta O O Ta O O O Ta O O Ta O O O Ta O O Ta O O O Ta O Cd P P P P Cd Cd P P P P Cd Cd P P P P Cd Cd P P P P Cd Cd P P P P Cd Cd P P P P Cd Cd P P P P Cd Cd P P P P Cd Cd P P P P Cd Cd P P P P Cd Cd P P P P Cd Cd P P P P Cd Cd P P P P Cd Cd P P P P Cd Cd P P P P Cd Cd P P P P Cd", "substrate_atoms": 168, "positions_from_the_learned_potential_A": [[1.06, 6.51, 6.59], [2.14, 1.62, 7.24], [2.09, 3.45, 6.72], [5.14, 3.93, 7.64], [0.43, 1.41, 7.74], [1.29, 5.0, 7.83], [3.34, 1.76, 8.6], [2.85, 5.63, 8.68], [4.98, 2.69, 9.07], [5.65, 5.96, 9.16], [1.29, 3.52, 9.49], [4.01, 3.86, 10.23], [4.09, 6.01, 10.2], [5.4, 1.19, 10.3], [2.56, 1.56, 11.22], [2.2, 3.44, 11.27], [2.3, 5.55, 11.32], [5.05, 5.79, 12.0], [0.66, 3.41, 12.26], [2.91, 0.2, 12.49], [3.41, 3.61, 12.77], [4.44, 0.91, 13.24], [4.94, 4.32, 13.52], [1.68, 1.1, 13.75], [1.22, 5.38, 14.01], [3.98, 5.64, 14.66], [0.15, 1.09, 14.78], [5.3, 2.97, 14.83], [2.55, 3.3, 15.69], [2.19, 5.18, 15.74], [3.88, 0.64, 15.86], [1.12, 0.89, 16.51], [0.66, 5.17, 16.77], [2.91, 1.96, 17.0], [3.41, 5.37, 17.28], [4.44, 2.66, 17.75], [4.94, 6.08, 18.03], [1.68, 2.86, 18.26], [2.81, 0.49, 18.52], [0.04, 0.74, 19.2], [0.14, 2.89, 19.26], [5.3, 4.75, 19.35], [2.45, 5.06, 20.29], [3.88, 0.25, 20.21], [3.83, 2.41, 20.35], [1.05, 2.65, 21.01], [2.2, 0.08, 21.2], [2.84, 3.57, 21.56], [4.93, 0.62, 21.86], [4.52, 4.36, 22.06], [1.19, 0.93, 22.43], [1.99, 4.82, 22.88], [2.49, 2.25, 22.96], [5.46, 3.78, 24.59], [0.21, 5.02, 23.32], [5.17, 6.72, 24.0], [4.99, 13.17, 6.59], [0.56, 8.28, 7.24], [0.51, 10.1, 6.72], [3.56, 10.58, 7.64], [4.36, 8.06, 7.74], [5.22, 11.66, 7.83], [1.75, 8.42, 8.6], [1.27, 12.28, 8.68], [3.4, 9.35, 9.07], [4.06, 12.61, 9.16], [5.22, 10.18, 9.49], [2.43, 10.51, 10.23], [2.5, 12.66, 10.2], [3.81, 7.84, 10.3], [0.98, 8.22, 11.22], [0.61, 10.09, 11.27], [0.72, 12.2, 11.32], [3.46, 12.44, 12.0], [4.58, 10.07, 12.26], [1.32, 6.85, 12.49], [1.83, 10.27, 12.77], [2.85, 7.56, 13.24], [3.36, 10.97, 13.52], [5.61, 7.76, 13.75], [5.15, 12.04, 14.01], [2.39, 12.29, 14.66], [4.08, 7.75, 14.78], [3.72, 9.63, 14.83], [0.96, 9.96, 15.69], [0.6, 11.84, 15.74], [2.29, 7.29, 15.86], [5.05, 7.55, 16.51], [4.58, 11.83, 16.77], [1.32, 8.61, 17.0], [1.83, 12.02, 17.28], [2.85, 9.32, 17.75], [3.36, 12.73, 18.03], [5.61, 9.52, 18.26], [1.22, 7.14, 18.52], [3.93, 7.38, 19.21], [4.05, 9.51, 19.22], [3.69, 11.37, 19.33], [0.89, 11.72, 20.23], [2.18, 6.9, 20.31], [2.23, 9.1, 20.35], [4.95, 9.42, 21.03], [0.61, 6.88, 21.43], [1.27, 10.28, 21.49], [3.38, 7.29, 21.82], [2.84, 11.18, 22.2], [4.95, 8.03, 22.58], [5.64, 11.44, 22.88], [1.1, 9.02, 22.9], [4.15, 9.38, 23.94], [4.0, 11.3, 23.59], [3.82, 13.26, 23.9], [3.41, 19.82, 6.59], [4.48, 14.93, 7.24], [4.43, 16.76, 6.72], [1.97, 17.24, 7.64], [2.78, 14.72, 7.74], [3.63, 18.31, 7.83], [5.68, 15.07, 8.6], [5.19, 18.94, 8.68], [1.81, 16.0, 9.07], [2.48, 19.27, 9.16], [3.64, 16.83, 9.49], [0.84, 17.17, 10.23], [0.92, 19.32, 10.2], [2.23, 14.5, 10.3], [4.9, 14.87, 11.22], [4.54, 16.75, 11.27], [4.65, 18.86, 11.32], [1.88, 19.1, 12.0], [3.0, 16.72, 12.26], [5.25, 13.51, 12.49], [5.76, 16.92, 12.77], [1.27, 14.22, 13.24], [1.77, 17.63, 13.52], [4.02, 14.41, 13.75], [3.56, 18.69, 14.01], [0.81, 18.95, 14.66], [2.49, 14.4, 14.78], [2.13, 16.28, 14.83], [4.89, 16.61, 15.69], [4.53, 18.49, 15.74], [0.71, 13.95, 15.86], [3.46, 14.2, 16.51], [3.0, 18.48, 16.77], [5.25, 15.27, 17.0], [5.76, 18.68, 17.28], [1.27, 15.97, 17.75], [1.77, 19.39, 18.03], [4.02, 16.17, 18.26], [5.15, 13.8, 18.52], [2.38, 14.05, 19.18], [2.49, 16.17, 19.24], [2.12, 18.04, 19.32], [4.9, 18.39, 20.27], [0.61, 13.57, 20.25], [0.71, 15.73, 20.34], [3.42, 16.06, 21.01], [4.55, 13.59, 21.23], [5.27, 16.88, 21.54], [1.82, 13.84, 21.8], [1.31, 17.77, 22.21], [3.39, 14.56, 22.51], [4.16, 18.06, 22.92], [5.08, 15.6, 22.89], [2.52, 15.86, 23.68], [2.54, 17.76, 23.62], [2.02, 19.69, 23.92], [1.56, 6.1, 43.52], [5.16, 4.45, 43.81], [3.81, 5.58, 42.55], [0.77, 8.14, 42.28], [4.7, 7.11, 41.23], [2.88, 8.87, 40.92], [5.52, 6.38, 38.96], [1.87, 4.62, 38.66], [3.47, 5.58, 37.56], [1.08, 8.12, 37.38], [2.59, 7.1, 36.25], [4.53, 8.79, 35.92], [1.68, 6.3, 34.01], [5.25, 4.61, 33.68], [3.73, 5.62, 32.55], [0.81, 8.07, 32.37], [4.72, 7.11, 31.27], [2.86, 8.87, 30.96], [5.47, 6.43, 28.96], [1.81, 4.7, 28.8], [3.39, 5.63, 27.69], [1.07, 8.06, 27.32], [2.44, 6.88, 26.17], [4.4, 8.5, 26.04], [1.38, 1.11, 43.52], [5.72, 19.42, 43.81], [3.62, 0.59, 42.55], [0.58, 3.15, 42.28], [4.51, 2.12, 41.23], [2.69, 3.88, 40.92], [5.33, 1.39, 38.96], [2.44, 19.59, 38.66], [3.28, 0.59, 37.56], [0.89, 3.13, 37.38], [2.4, 2.11, 36.25], [4.34, 3.8, 35.92], [1.49, 1.3, 34.01], [5.81, 19.58, 33.68], [3.54, 0.63, 32.55], [0.62, 3.08, 32.37], [4.54, 2.12, 31.27], [2.67, 3.88, 30.96], [5.34, 1.45, 29.04], [2.43, 19.71, 28.8], [3.19, 0.85, 27.74], [0.85, 3.2, 27.55], [2.17, 2.1, 26.26], [4.14, 3.69, 26.26], [1.94, 16.08, 43.52], [5.54, 14.43, 43.81], [4.19, 15.56, 42.55], [1.15, 18.13, 42.28], [5.08, 17.09, 41.23], [3.26, 18.85, 40.92], [5.9, 16.36, 38.96], [2.25, 14.6, 38.66], [3.85, 15.56, 37.56], [1.45, 18.1, 37.38], [2.97, 17.08, 36.25], [4.91, 18.77, 35.92], [2.06, 16.28, 34.01], [5.62, 14.59, 33.68], [4.11, 15.61, 32.55], [1.19, 18.06, 32.37], [5.1, 17.1, 31.27], [3.24, 18.85, 30.96], [5.91, 16.26, 28.95], [2.3, 14.53, 28.5], [3.85, 15.6, 27.4], [1.53, 18.18, 27.53], [2.98, 17.31, 26.24], [4.94, 18.95, 26.42], [1.75, 11.09, 43.52], [5.35, 9.44, 43.81], [4.0, 10.57, 42.55], [0.96, 13.14, 42.28], [4.89, 12.1, 41.23], [3.07, 13.86, 40.92], [5.71, 11.37, 38.96], [2.06, 9.61, 38.66], [3.66, 10.57, 37.56], [1.27, 13.11, 37.38], [2.78, 12.09, 36.25], [4.72, 13.78, 35.92], [1.87, 11.29, 34.01], [5.44, 9.6, 33.68], [3.92, 10.61, 32.55], [1.0, 13.06, 32.37], [4.91, 12.1, 31.27], [3.05, 13.86, 30.96], [5.77, 11.36, 28.94], [2.02, 9.53, 28.69], [3.71, 10.4, 27.68], [1.39, 12.97, 27.17], [2.93, 11.74, 26.19], [4.72, 13.68, 25.98]], "relaxed_positions_A": [[1.06, 6.51, 6.59], [2.14, 1.62, 7.24], [2.09, 3.45, 6.72], [5.14, 3.93, 7.64], [0.43, 1.41, 7.74], [1.29, 5.0, 7.83], [3.34, 1.76, 8.6], [2.85, 5.63, 8.68], [4.98, 2.69, 9.07], [5.65, 5.96, 9.16], [1.29, 3.52, 9.49], [4.01, 3.86, 10.23], [4.09, 6.01, 10.2], [5.4, 1.19, 10.3], [2.56, 1.56, 11.22], [2.2, 3.44, 11.27], [2.3, 5.55, 11.32], [5.05, 5.79, 12.0], [0.66, 3.41, 12.26], [2.91, 0.2, 12.49], [3.41, 3.61, 12.77], [4.44, 0.91, 13.24], [4.94, 4.32, 13.52], [1.68, 1.1, 13.75], [1.22, 5.38, 14.01], [3.98, 5.64, 14.66], [0.15, 1.09, 14.78], [5.3, 2.97, 14.83], [2.55, 3.3, 15.69], [2.19, 5.18, 15.74], [3.88, 0.64, 15.86], [1.12, 0.89, 16.51], [0.66, 5.17, 16.77], [2.91, 1.96, 17.0], [3.41, 5.37, 17.28], [4.44, 2.66, 17.75], [4.94, 6.08, 18.03], [1.68, 2.86, 18.26], [2.81, 0.49, 18.52], [0.05, 0.73, 19.19], [0.15, 2.89, 19.28], [5.3, 4.75, 19.34], [2.47, 5.06, 20.27], [3.89, 0.26, 20.23], [3.85, 2.41, 20.33], [1.07, 2.66, 21.0], [2.21, 0.1, 21.21], [2.87, 3.6, 21.56], [4.95, 0.62, 21.85], [4.55, 4.37, 22.03], [1.21, 0.96, 22.47], [2.0, 4.81, 22.86], [2.55, 2.25, 22.94], [5.47, 3.72, 24.54], [0.23, 4.99, 23.33], [5.15, 6.69, 23.99], [4.99, 13.17, 6.59], [0.56, 8.28, 7.24], [0.51, 10.1, 6.72], [3.56, 10.58, 7.64], [4.36, 8.06, 7.74], [5.22, 11.66, 7.83], [1.75, 8.42, 8.6], [1.27, 12.28, 8.68], [3.4, 9.35, 9.07], [4.06, 12.61, 9.16], [5.22, 10.18, 9.49], [2.43, 10.51, 10.23], [2.5, 12.66, 10.2], [3.81, 7.84, 10.3], [0.98, 8.22, 11.22], [0.61, 10.09, 11.27], [0.72, 12.2, 11.32], [3.46, 12.44, 12.0], [4.58, 10.07, 12.26], [1.32, 6.85, 12.49], [1.83, 10.27, 12.77], [2.85, 7.56, 13.24], [3.36, 10.97, 13.52], [5.61, 7.76, 13.75], [5.15, 12.04, 14.01], [2.39, 12.29, 14.66], [4.08, 7.75, 14.78], [3.72, 9.63, 14.83], [0.96, 9.96, 15.69], [0.6, 11.84, 15.74], [2.29, 7.29, 15.86], [5.05, 7.55, 16.51], [4.58, 11.83, 16.77], [1.32, 8.61, 17.0], [1.83, 12.02, 17.28], [2.85, 9.32, 17.75], [3.36, 12.73, 18.03], [5.61, 9.52, 18.26], [1.22, 7.14, 18.52], [3.95, 7.39, 19.19], [4.06, 9.5, 19.25], [3.69, 11.37, 19.32], [0.89, 11.71, 20.23], [2.17, 6.9, 20.33], [2.23, 9.1, 20.35], [4.96, 9.41, 21.03], [0.62, 6.89, 21.43], [1.27, 10.29, 21.52], [3.39, 7.29, 21.8], [2.85, 11.16, 22.22], [4.93, 8.03, 22.63], [5.65, 11.43, 22.9], [1.11, 9.0, 22.91], [4.15, 9.36, 23.92], [4.0, 11.28, 23.63], [3.79, 13.24, 23.89], [3.41, 19.82, 6.59], [4.48, 14.93, 7.24], [4.43, 16.76, 6.72], [1.97, 17.24, 7.64], [2.78, 14.72, 7.74], [3.63, 18.31, 7.83], [5.68, 15.07, 8.6], [5.19, 18.94, 8.68], [1.81, 16.0, 9.07], [2.48, 19.27, 9.16], [3.64, 16.83, 9.49], [0.84, 17.17, 10.23], [0.92, 19.32, 10.2], [2.23, 14.5, 10.3], [4.9, 14.87, 11.22], [4.54, 16.75, 11.27], [4.65, 18.86, 11.32], [1.88, 19.1, 12.0], [3.0, 16.72, 12.26], [5.25, 13.51, 12.49], [5.76, 16.92, 12.77], [1.27, 14.22, 13.24], [1.77, 17.63, 13.52], [4.02, 14.41, 13.75], [3.56, 18.69, 14.01], [0.81, 18.95, 14.66], [2.49, 14.4, 14.78], [2.13, 16.28, 14.83], [4.89, 16.61, 15.69], [4.53, 18.49, 15.74], [0.71, 13.95, 15.86], [3.46, 14.2, 16.51], [3.0, 18.48, 16.77], [5.25, 15.27, 17.0], [5.76, 18.68, 17.28], [1.27, 15.97, 17.75], [1.77, 19.39, 18.03], [4.02, 16.17, 18.26], [5.15, 13.8, 18.52], [2.39, 14.05, 19.16], [2.49, 16.17, 19.26], [2.12, 18.04, 19.32], [4.9, 18.39, 20.26], [0.62, 13.56, 20.26], [0.71, 15.74, 20.33], [3.43, 16.06, 21.0], [4.55, 13.59, 21.23], [5.28, 16.88, 21.55], [1.83, 13.84, 21.78], [1.31, 17.74, 22.23], [3.4, 14.55, 22.54], [4.18, 18.04, 22.93], [5.1, 15.58, 22.88], [2.55, 15.85, 23.69], [2.56, 17.76, 23.64], [2.06, 19.68, 23.91], [1.62, 6.06, 43.56], [5.21, 4.41, 43.85], [3.86, 5.54, 42.59], [0.83, 8.11, 42.32], [4.75, 7.07, 41.27], [2.93, 8.83, 40.96], [5.57, 6.34, 39.0], [1.92, 4.58, 38.7], [3.52, 5.54, 37.6], [1.13, 8.08, 37.42], [2.64, 7.06, 36.29], [4.58, 8.76, 35.96], [1.73, 6.26, 34.05], [5.3, 4.57, 33.72], [3.78, 5.59, 32.58], [0.86, 8.04, 32.41], [4.78, 7.08, 31.31], [2.92, 8.83, 31.0], [5.49, 6.39, 28.97], [1.84, 4.65, 28.82], [3.4, 5.6, 27.67], [1.09, 8.05, 27.33], [2.43, 6.84, 26.15], [4.39, 8.44, 26.13], [1.43, 1.07, 43.56], [5.78, 19.38, 43.85], [3.67, 0.55, 42.59], [0.64, 3.12, 42.32], [4.56, 2.08, 41.27], [2.75, 3.84, 40.96], [5.38, 1.35, 39.0], [2.49, 19.56, 38.7], [3.33, 0.55, 37.6], [0.94, 3.09, 37.42], [2.45, 2.07, 36.29], [4.39, 3.76, 35.96], [1.54, 1.27, 34.05], [5.87, 19.54, 33.72], [3.6, 0.59, 32.58], [0.67, 3.05, 32.41], [4.59, 2.09, 31.31], [2.73, 3.84, 31.0], [5.37, 1.41, 29.06], [2.47, 19.64, 28.81], [3.21, 0.8, 27.74], [0.87, 3.15, 27.55], [2.18, 2.03, 26.25], [4.17, 3.61, 26.3], [1.99, 16.04, 43.56], [5.59, 14.39, 43.85], [4.24, 15.53, 42.59], [1.2, 18.09, 42.32], [5.13, 17.06, 41.27], [3.31, 18.81, 40.96], [5.95, 16.32, 39.0], [2.3, 14.57, 38.7], [3.9, 15.52, 37.6], [1.51, 18.07, 37.42], [3.02, 17.05, 36.29], [4.96, 18.74, 35.96], [2.11, 16.24, 34.05], [5.68, 14.55, 33.72], [4.16, 15.57, 32.58], [1.24, 18.02, 32.41], [5.15, 17.06, 31.31], [3.29, 18.81, 31.0], [5.97, 16.25, 28.99], [2.36, 14.49, 28.5], [3.89, 15.59, 27.4], [1.54, 18.14, 27.51], [2.98, 17.26, 26.22], [4.96, 18.91, 26.41], [1.8, 11.05, 43.56], [5.4, 9.4, 43.85], [4.05, 10.54, 42.59], [1.01, 13.1, 42.32], [4.94, 12.06, 41.27], [3.12, 13.82, 40.96], [5.76, 11.33, 39.0], [2.11, 9.57, 38.7], [3.71, 10.53, 37.6], [1.32, 13.08, 37.42], [2.83, 12.05, 36.29], [4.77, 13.75, 35.96], [1.92, 11.25, 34.05], [5.49, 9.56, 33.72], [3.97, 10.58, 32.58], [1.05, 13.03, 32.41], [4.97, 12.07, 31.31], [3.1, 13.82, 31.0], [5.83, 11.34, 28.98], [2.05, 9.49, 28.71], [3.74, 10.39, 27.72], [1.44, 12.97, 27.16], [2.95, 11.68, 26.18], [4.75, 13.63, 26.02]], "largest_force_eV_per_A": 0.031}, "notes_on_the_results": {"warnings": ["The joined cell has rearranged, moving an atom of O in Ta₂O₅ by 1.5 Å, and another search could end elsewhere.", "The crystals have begun to react or mix, and the values include that. These atoms have lost at least half of their shortest bonds to their own crystal, and are bonded to the other: 1 O of Ta₂O₅ (from Ta to Cd)."]}, "run_times": ["structure search with the learned potential PET-MAD and D3 (264 atoms): 562 s on 16 vCPUs (AMD EPYC).", "r²SCAN+rVV10 potentials and edges of a bulk crystal in our DFT code, 2 runs (12 to 14 atoms): 7 to 9 s each on 16 vCPUs (AMD EPYC, Intel Xeon).", "HSE06 band edges of a bulk crystal in our DFT code, 2 runs (12 to 14 atoms): 10 to 13 s each on 16 vCPUs (AMD EPYC).", "r²SCAN+rVV10 relaxation of a slab in our DFT code (264 atoms): 880 s on 60 vCPUs (Intel Xeon).", "r²SCAN+rVV10 single point of a slab in our DFT code (264 atoms): 263 s on 60 vCPUs (Intel Xeon).", "r²SCAN+rVV10 relaxation of a slab in our DFT code, 2 runs (96 to 168 atoms): 166 to 308 s each on 16 vCPUs (AMD EPYC).", "r²SCAN+rVV10 single point of a slab in our DFT code, 2 runs (96 to 168 atoms): 79 to 120 s each on 16 vCPUs (AMD EPYC)."]}